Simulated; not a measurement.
{"formula": "FrLiSO4", "space_group": "Pnma", "property": "orbital make-up of the electronic states", "method": {"name": "r²SCAN, with Löwdin's projections of the states", "program": "our DFT code", "known_error": "In our tests on 61 crystals, our DFT code and VASP agreed within 0.05 eV on a centre and 1 point on a share nine times in ten, but another choice of orbitals often changes a share by 10 to 60% of itself, and typically moves a centre by 0.1 eV, or by 0.3 for an early metal's d and 0.7 for a metal's p."}, "notes": ["Our DFT code projects the states on free atoms' orbitals, made orthogonal by Löwdin's method, and our own script averages over energy, so counts and shares are approximate.", "A shell's centre is the mean energy of the middle 80% of its filled states, over all its element's atoms, and its marks are the means around their 10% and 90% points. Its count includes its share of the bonds, so a formally empty shell has one too.", "What a shell has below the lowest energy that is counted, as in the 2s bands of N, O and F, is left out, so its count can be short.", "Energies are from the valence-band top, and states are counted down to −12 eV. A shell may have gaps between its marks, so its centre is a mean and needn't be a level. Weight in a distant band can pull a mark far out, and the centre too.", "The shares of the highest filled and the lowest empty state are means over any states that are degenerate with them. Those within 0.3 eV can differ, since a flatter band nearby can outweigh that state.", "The values leave out spin–orbit coupling.", "The remaining notes are on the crystal's structure and ground state.", "Nearly all the compounds of Fr from which the hull is built are copies of like elements' compounds, so a missing competing phase is likelier than usual.", "The gap in r²SCAN is typically 20 to 30% too narrow, by our tests."], "caution": "Some of these results are doubtful; see the notes after them.", "structure": {"cell": {"a": 8.842, "b": 5.501, "c": 9.593}, "sites": [["Fr", "4c", 0.0037, 0.25, 0.217], ["Li", "4c", 0.3223, 0.25, 0.9166], ["S", "4c", 0.2037, 0.25, 0.5813], ["O", "4c", 0.0371, 0.25, 0.5826], ["O", "4c", 0.2614, 0.25, 0.7259], ["O", "8d", 0.2397, 0.5307, 0.008]], "relaxed_in": "r²SCAN", "starting_structure": "a guess, made by putting other elements into another crystal's structure, with its cell estimated from like compounds, by learned potentials and a fit to DFT's volumes"}, "values": {"filled_shells": {"S 3p": {"electrons_per_atom": 1.2, "centre_eV": -5.95, "lower_mark_eV": -6.2, "upper_mark_eV": -3.8}, "O 2p": {"electrons_per_atom": 5.0, "centre_eV": -2.56, "lower_mark_eV": -6.4, "upper_mark_eV": -0.2}}, "shares_within_0.3_eV_of_the_valence_band_top_percent": {"O 2p": 99, "the rest": 1}, "shares_within_0.3_eV_of_the_conduction_band_bottom_percent": {"O 2p": 1, "the rest": 99}, "shares_of_the_highest_filled_state_percent": {"O 2p": 99, "the rest": 1}, "shares_of_the_lowest_empty_state_percent": {"the rest": 100}}, "ground_state": {"method": "r²SCAN", "program": "our DFT code", "energy_above_hull_meV_per_atom": 0, "magnetic_order": "none"}, "notes_on_the_results": {"notes": ["The rest of the states lies in shells that aren't named, such as most elements' outer s, or in no orbital, as between the atoms. At the conduction-band bottom it is so large that the named shells are a poor description. Most metals' empty p shells aren't projected on, so their neighbours' counts and shares take in part of that weight.", "The remaining notes are on the crystal's structure and ground state.", "The crystal's relaxation began in space group P2_1/c with 28 atoms in the primitive cell, and ended within 0.03 Å of the higher symmetry of space group Pnma."]}, "run_times": {"this_property": ["Our DFT code, r²SCAN single point with density of states (28 atoms, 45 k-points, 420-point k-mesh for the density of states): 2.2 min on 16 vCPUs (Intel Xeon)."]}}